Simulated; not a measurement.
{"formula": "LaC2AtO6", "space_group": "C2/c", "property": "band gap", "method": {"name": "HSE06, without phonons or spin–orbit coupling, but for the values that name the coupling", "program": "dft", "known_error": "We have no test against measurement on compounds of Po or At, and in our tests on 56 of Tl, Pb or Bi, HSE06 without spin–orbit coupling missed the measured gap by 0.5 eV on average, and was usually too wide."}, "notes": ["HSE06's band edges were sought on its k-mesh, at points where the ground state's bands lie at or near their edges, and where its own levels pointed to a narrower gap. So a place that symmetry doesn't fix is usually taken from those bands, and is only rough.", "The change that spin–orbit coupling makes to the gap is from HSE06 made self-consistent with it.", "In our tests on 16 gaps under 4 eV, HSE06 with the coupling was 0.2 eV narrower than measured on average, and it can be 1 eV narrower in an ionic crystal.", "Coordinates of k are in the reciprocal axes of the conventional cell.", "The remaining notes are on the crystal's structure and ground state.", "Nearly all the compounds of At from which the hull is built are copies of like elements' compounds, so a missing competing phase is likelier than usual.", "Spin–orbit coupling, left out unless a result names it, is strong in At. In our r²SCAN tests it raised four astatides' formation energies by 0.2 eV per At atom, lowered KAtF₄'s by as much, and narrowed the astatides' gaps by up to 0.9 eV."], "structure": {"cell": {"a": 9.696, "b": 9.48, "c": 7.992, "beta": 122.83}, "sites": [["La", "4e", 0, 0.075, 0.25], ["C", "8f", 0.2533, 0.141, 0.7748], ["At", "4e", 0, 0.603, 0.25], ["O", "8f", 0.1312, 0.0879, 0.6135], ["O", "8f", 0.1542, 0.2655, 0.2211], ["O", "8f", 0.2321, 0.4127, 0.0645]], "relaxed_in": "r²SCAN", "starting_structure": "a guess, made by putting other elements into another crystal's structure, with its cell estimated from like compounds, by learned potentials and a fit to DFT's volumes"}, "values": {"band_gap_eV": 3.89, "gap_type": "indirect, but nearly direct", "valence_top_at": "zone-boundary point k = (0.5, 0.5, 0)", "conduction_bottom_at": "near k = (0.24, 0.07, −0.29)", "least_direct_gap_eV": 3.91, "least_direct_gap_at": "near k = (0.17, 0, −0.25)", "band_gap_with_spin_orbit_eV": 3.4, "gap_type_with_spin_orbit": "indirect", "least_direct_gap_with_spin_orbit_eV": 3.44}, "ground_state": {"method": "r²SCAN", "program": "dft", "energy_above_hull_meV_per_atom": 43, "band_gap_eV": 3.03, "band_gap_with_spin_orbit_eV": 2.55, "magnetic_order": "none"}, "run_times": {"this_property": ["HSE06 single point with band energies, 2 runs (20 atoms): 10 s (12 k-points, bands at 4 k-points) and 83 s (16 k-points, bands at 5 k-points) on 16 vCPUs.", "HSE06+SOC single point with band energies (20 atoms, 12 k-points, bands at 4 k-points): 8.9 min on 16 vCPUs (Intel Xeon).", "Together these used 2.8 vCPU-hours."]}}